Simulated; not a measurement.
{"formula": "NbPdSe5", "space_group": "Cmcm", "property": "plasma frequency and Fermi velocity", "method": {"name": "r²SCAN+rVV10", "program": "The DFT code and BoltzTraP2 26.3.1", "known_error": "In our tests on 28 metals, its plasma frequencies missed the measured ones by 13% in the median and were mostly too high, most of all in the magnets Fe and FeSn, at 1.7 and 2.6 times the measured."}, "notes": ["BoltzTraP2 interpolated the bands from 2134 irreducible k-points. The sums over the Fermi surface are at 300 K, without spin–orbit coupling. The plasma frequency is Drude's, unscreened. All electrons are taken to have one mean free path λ, which isn't calculated. Correlations that make electrons heavier are left out."], "structure": {"cell": {"a": 3.486, "b": 12.677, "c": 14.263}, "sites": [["Pd", "4a", 0, 0, 0], ["Nb", "4c", 0, 0.4951, 0.25], ["Se", "4c", 0, 0.8402, 0.25], ["Se", "8f", 0, 0.1038, 0.1489], ["Se", "8f", 0, 0.391, 0.0826]], "relaxed_in": "r²SCAN+rVV10", "starting_structure": "a guess, made by putting other elements into a known structure and scaling its cell"}, "values": {"plasma_frequency_eV": 3.29, "rms_fermi_velocity_1e5_m_per_s": 6.8, "resistivity_times_mean_free_path_1e-16_ohm_m2": 32.3, "lowest_plasma_frequency_eV": 0.58, "highest_plasma_frequency_eV": 4.52, "resistivity_times_mean_free_path_along_best_axis_1e-16_ohm_m2": 18.4, "resistivity_times_mean_free_path_along_worst_axis_1e-16_ohm_m2": 612}, "ground_state": {"method": "r²SCAN+rVV10", "program": "dft", "energy_above_hull_meV_per_atom": 15, "magnetic_order": "none"}, "notes_on_the_results": {"notes": ["The plasma frequency is 4.52 eV along a, 3.43 along c and 0.58 along b, with a root mean square of 3.29. On their own k-mesh, these sums have 0.20 states per eV and atom at the Fermi level.", "The resistivity times λ is 18.4 × 10⁻¹⁶ Ω m² along a, 26.9 along c and 612 along b, with a harmonic mean of 32.3."]}, "run_times": {"this_property": ["r²SCAN+rVV10 single point with band energies, 10 runs (14 atoms, 160 k-points): from 13 s (bands at 68 k-points) to 68 s (bands at 350 k-points) on 16 vCPUs, summing to 7.2 min.", "BoltzTraP2, band interpolation and Boltzmann transport, 5 runs (14 atoms, 6 bands): from 3 s (68 irreducible k-points) to 35 s (2,134 irreducible k-points) on 4 vCPUs (AMD EPYC), summing to 53 s.", "Together these used 2.0 vCPU-hours."]}}